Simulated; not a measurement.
{"series": "Adsorption of Zr(NMe2)4 on layered materials", "what_changes": "the material", "about": "These values are gathered from the members' own records, and the series may have further members that aren't given here. A pair of members is compared in the methods that have both. The methods disagree on it if two put it in opposite orders, each by more than any stated margin, and it's otherwise too close to tell if one is within that margin. Signs are counted likewise. A percentage is null where the mean size is within the margin. Agreement between methods doesn't show that they're right.", "quantities": [{"quantity": "adsorption energy, in eV", "methods_and_checks": ["Plane-wave PAW DFT, with one adsorbate in a periodic slab's cell. A learned potential proposed the poses, r²SCAN+rVV10 relaxed the best, and the other functionals took its lowest structure, which they relaxed again on metals and left as it was elsewhere, so another form may be lower in them. Each value is for the lowest structure found in which the adsorbate stays whole, counted from the clean slab and the free adsorbate, and is negative for binding. A member that reacted in every start, or in effect in its lowest structure, is missing. Reactions weren't searched for and no barrier was calculated, so a member with no remark on a lower product may be only metastable too. Members can also differ in their cell, as each one's coverage shows, and unlike surfaces in their slab's thickness and in how fully they're ended."], "members": [{"member": "a free sheet of graphene", "note": "0.8 per nm²; no bond to the surface; its class is unchecked against measurements", "r²SCAN+rVV10": -0.69, "rev-vdW-DF2": -0.64, "RPBE-D3": -0.69}, {"member": "a free monolayer of h-BN", "note": "0.7 per nm²; no bond to the surface; its class is unchecked against measurements", "r²SCAN+rVV10": -0.7, "rev-vdW-DF2": -0.61, "RPBE-D3": -0.65, "HSE06-D3": -0.74, "ωB97M-V": -0.84}, {"member": "a free monolayer of MoS₂", "note": "0.7 per nm²; Zr partly bonded to the surface's S at 3.35 Å; its class is unchecked against measurements", "r²SCAN+rVV10": -0.84, "rev-vdW-DF2": -0.77, "RPBE-D3": -0.85, "HSE06-D3": -1.18, "ωB97M-V": -0.94}, {"member": "a free monolayer of WS₂", "note": "0.7 per nm²; Zr partly bonded to the surface's S at 3.42 Å; its class is unchecked against measurements", "r²SCAN+rVV10": -0.8, "rev-vdW-DF2": -0.73, "RPBE-D3": -0.86, "HSE06-D3": -1.23, "ωB97M-V": -0.94}, {"member": "a free monolayer of WSe₂", "note": "0.7 per nm²; no bond to the surface; its class is unchecked against measurements", "r²SCAN+rVV10": -0.77, "rev-vdW-DF2": -0.66, "RPBE-D3": -0.91, "HSE06-D3": -1.23, "ωB97M-V": -0.93}], "agreement": {"margin": 0.05, "all methods": {"on_each_member's_sign": {"agree": 5, "disagree": 0}, "on_each_pair's_order": {"agree": 4, "disagree": 1, "too_close_to_tell": 5}}, "rev-vdW-DF2 against r²SCAN+rVV10": {"on_each_member's_sign": {"agree": 5, "disagree": 0}, "on_each_pair's_order": {"agree": 5, "disagree": 0, "too_close_to_tell": 5}, "mean_difference": 0.078, "mean_absolute_difference_as_percent_of_the_mean_size": 10.3, "mean_absolute_difference_in_changes_between_members_as_percent_of_their_mean_size": 35.0}, "RPBE-D3 against r²SCAN+rVV10": {"on_each_member's_sign": {"agree": 5, "disagree": 0}, "on_each_pair's_order": {"agree": 6, "disagree": 1, "too_close_to_tell": 3}, "mean_difference": -0.032, "mean_absolute_difference_as_percent_of_the_mean_size": 6.8, "mean_absolute_difference_in_changes_between_members_as_percent_of_their_mean_size": 110.0}, "HSE06-D3 against r²SCAN+rVV10": {"on_each_member's_sign": {"agree": 4, "disagree": 0}, "on_each_pair's_order": {"agree": 3, "disagree": 0, "too_close_to_tell": 3}, "mean_difference": -0.318, "mean_absolute_difference_as_percent_of_the_mean_size": 40.8, "mean_absolute_difference_in_changes_between_members_as_percent_of_their_mean_size": 300.0}, "ωB97M-V against r²SCAN+rVV10": {"on_each_member's_sign": {"agree": 4, "disagree": 0}, "on_each_pair's_order": {"agree": 3, "disagree": 0, "too_close_to_tell": 3}, "mean_difference": -0.135, "mean_absolute_difference_as_percent_of_the_mean_size": 17.4, "mean_absolute_difference_in_changes_between_members_as_percent_of_their_mean_size": 40.0}}}]}